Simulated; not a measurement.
{"material": "P4/mmm FePt(100) on Pnma ThS₂(001)", "family": "metals on semiconductors and insulators", "design": {"substrate": "ThS2", "film": "FePt", "fit": 1}, "method": "One abrupt interface between two stoichiometric slabs in vacuum, at 0 K, with the film strained to the substrate. Indices are on the axes of each space group's standard setting. Each crystal was relaxed beforehand in r²SCAN+rVV10 in VASP. The learned potential PET-MAD ranked its faces and endings, and with D3 chose the arrangement, and but for magnetic metals and some other magnets set the film's thinning and inner displacements and each slab's far face, which DFT holds as they are. r²SCAN+rVV10 in our DFT code (PAW, 480 eV, dipole correction) relaxed up to 6 Å on each side of the interface, and the same atoms of each slab alone, for up to three pairs of endings. The values are those of the pair with the highest work of separation less the cost of its two cuts, which is the potential's less what the bare slabs gain in DFT. Band edges are those of the unstrained bulk crystals in HSE06, plus any spin–orbit shift from r²SCAN in VASP, lined up by the atoms' potentials in each slab's middle, and followed to the interface along any field there.", "check_against_measurements": {"summary": "The barriers were compared with published measurements on 249 pairs, whatever face was measured and with a pair's two barriers related by its measured gap, and were 0.45 eV off for electrons and 0.53 for holes (root mean square), with the largest misses on wide gaps. Their differences between two substrates under one metal beat predicting none, though for electrons only narrowly without the gaps of over 5 eV, but those between two metals on one substrate didn't: they were 0.44 eV off against 0.38, though 70% of those measured at 0.2 eV or more had the right sign. The works were compared with those of 62 pairs, mostly from liquid drops on ceramics or glass and then raised by 28% (the median by which the solid metals' calculated surface energies exceed their liquids' measured surface tensions), and were 0.76 J/m² too high on average, most of all on nitrides, SiC and diamond, and their differences were worse than predicting none (1.04 against 0.54 J/m²). The dipole is unchecked. Where two metals' barriers were calculated to differ by 0.65 eV or more, the measured difference was typically a third of that, so a ranking of metals is the calculation's, and may not hold in real contacts. The 25 electron barriers that were calculated at 0.6 eV or less, with 1.5 eV or more for holes, were 0.5 eV too low on average. About a fifth of the library was added after this comparison: most of its magnets, ordered alloys and semimetals, every crystal of over 24 atoms, and those with Pr, Nd or a noble gas. Eleven electron barriers with those metals, seven of them Cr's, were then 0.77 eV off, or 0.43 without Cr on BN, which was 2.2 eV too low. Three more were stopped unfinished.", "properties": {"electron barrier": {"bar": "missed, with an error in a change of substrate of 0.63 eV, against a bar of 0.40 and 1.31 for predicting no change", "least_change_taken_as_resolved": "0.65 eV"}, "hole barrier": {"bar": "missed, with an error in a change of substrate of 0.80 eV, against a bar of 0.40 and 1.71 for predicting no change", "least_change_taken_as_resolved": "0.8 eV"}}, "failed": {"a barrier's change between two metals on one substrate": "an error of 0.44 eV, against a bar of 0.40 and 0.38 for predicting no change", "work of separation": "an error in a change of 1.04 J/m², against a bar of 0.45 and 0.54 for predicting no change"}}, "known_limit": "Against measurements of liquid metals on crystals with a gap, this method's works of separation did worse than predicting no change. They are those of ideal, clean faces, and can be many times the measured ones, above all on diamond, SiC and nitrides.", "warnings": ["Nothing tests how far the two crystals would react in time, or whether this interface could be grown. Other faces, endings or oxygen contents can give very different values."], "substrate": {"formula": "ThS2", "space_group": "Pnma", "lattice_lengths_A": [7.269, 4.285, 8.624], "face": "(001)", "cells_in_the_ending": 1, "outer_planes_before_relaxing": "S, Th at 0.4 Å, S at 0.8 Å, S at 2.0 Å", "on_the_relaxed_bare_face": "each element's outermost atom lies at a depth of 0.0 Å for S and 0.8 Å for Th", "hse06_gap_eV": 1.65, "r2scan_rvv10_gap_without_spin_orbit_coupling_eV": 1.3, "spin_orbit_coupling_included": true, "bare_ionisation_energy_eV": 5.47, "bare_electron_affinity_eV": 3.82}, "film": {"formula": "FePt", "space_group": "P4/mmm", "lattice_lengths_A": [2.727, 2.727, 3.709], "face": "(100)", "cells_in_the_ending": 1, "outer_planes_before_relaxing": "Pt, Fe at 1.4 Å, Pt at 2.7 Å", "on_the_relaxed_bare_face": "each element's outermost atom lies at a depth of 0.0 Å for Pt and 1.2 Å for Fe", "note": "The lattice lengths are the unstrained crystal's, and the bare levels the strained film's.", "bare_work_function_eV": 4.66}, "fit": "6 cells of FePt(100) on 2 of ThS₂(001), with [001] along [100], in 62.3 Å² and 132 atoms; the film is strained by +4.8% and −2.0% in the plane and −1.5% along its normal", "values": {"electron_barrier_eV": 0.53, "hole_barrier_eV": 1.12, "work_of_separation_J_per_m2": 2.14, "shortest_distance_across_A": 2.27, "interface_dipole_eV": 0.31}, "standard_errors": {}, "definitions": {"electron_barrier_eV": "The substrate's conduction edge less the Fermi level.", "hole_barrier_eV": "The Fermi level less the substrate's valence edge.", "work_of_separation_J_per_m2": "The energy to part the interface into two relaxed slabs, with the film still strained.", "shortest_distance_across_A": "The shortest distance between an atom of the substrate and one of the film.", "interface_dipole_eV": "How far joining raises the film's levels against the substrate's, from where a common vacuum level puts them."}, "search": ["the learned potential PET-MAD, with D3's dispersion, relaxed 32 placings of 2 pairs of endings, and has a work of separation of 2.21 J/m² for this one", "ThS₂ ends, before relaxing and in one cell of its face, in S, Th at 0.4 Å, S at 0.8 Å, S at 2.0 Å", "FePt ends, before relaxing and in one cell of its face, in Pt, Fe at 1.4 Å, Pt at 2.7 Å", "FePt's (100) is (110) on the fcc-like axes that are often used for it", "the potential has no spin, and was given Cr in place of Fe", "in the search, ferromagnetic FePt kept its bulk's structure throughout"], "other_endings": ["in the same DFT with FePt ending in Fe, Pt at 1.4 Å, Fe at 2.7 Å, which ranks 0.48 J/m² behind: electron barrier −0.01 eV, hole barrier 1.66 eV, dipole +0.17 eV and work of separation 1.35 J/m², with a bare work function of 3.98 eV for FePt and Fe–S nearest across (its joined cell's furthest atom, of S, moved 0.48 Å; less sure, for charge in r²SCAN's own bands and a negative barrier)"], "bonding": "shortest distance across 2.27 Å (Pt–S, the film's atom first); contacts within 1.17 times their covalent radii and 0.7 Å of both atoms' shortest: Pt–S 8.0 per nm² at 2.27–2.42 Å, Pt–Th 6.4 per nm² at 3.05–3.58 Å, Fe–Th 3.2 per nm² at 3.52 Å", "structure": {"cell_A": [[0.0, 7.269, 0.0], [-8.571, 0.0, 0.0], [0.0, 0.0, 51.84]], "symbols": "S Th S S Th S S Th S S Th S S Th S S Th S S Th S S Th S S Th S S Th S S Th S S Th S S Th S S Th S S Th S S Th S S Th S S Th S S Th S S Th S S Th S S Th S S Th S S Th S Fe Pt Fe Pt Fe Pt Fe Pt Fe Pt Fe Pt Fe Pt Fe Pt Fe Pt Fe Pt Fe Pt Fe Pt Fe Pt Fe Pt Fe Pt Fe Pt Fe Pt Fe Pt Fe Pt Fe Pt Fe Pt Fe Pt Fe Pt Fe Pt Fe Pt Fe Pt Fe Pt Fe Pt Fe Pt Fe Pt", "substrate_atoms": 72, "positions_from_the_learned_potential_A": [[-3.22, 3.37, 6.74], [-1.08, 1.85, 7.59], [-1.07, 6.24, 7.46], [-3.22, 0.92, 9.04], [-3.22, 5.43, 9.14], [-1.07, 3.48, 9.79], [-1.07, 7.06, 11.22], [-3.21, 1.78, 11.67], [-3.21, 4.65, 12.0], [-1.07, 2.62, 13.21], [-1.07, 5.45, 13.63], [-3.21, 0.21, 14.03], [-3.21, 3.84, 15.49], [-1.07, 1.81, 15.9], [-1.07, 6.25, 16.31], [-3.21, 1.02, 17.52], [-3.21, 5.46, 17.94], [-1.07, 3.43, 18.34], [-1.07, 7.06, 19.8], [-3.21, 1.82, 20.21], [-3.21, 4.65, 20.63], [-1.07, 2.62, 21.83], [-1.07, 5.45, 22.25], [-3.21, 0.21, 22.66], [-3.21, 3.84, 24.11], [-1.07, 1.81, 24.52], [-1.07, 6.25, 24.94], [-3.21, 1.02, 26.15], [-3.22, 5.49, 26.56], [-1.07, 3.4, 27.0], [-1.11, 7.09, 28.35], [-3.2, 1.86, 28.84], [-3.21, 4.57, 29.18], [-1.13, 2.55, 30.79], [-1.04, 5.36, 30.72], [-3.21, 7.22, 31.11], [-7.5, 3.37, 6.74], [-5.36, 1.85, 7.59], [-5.36, 6.24, 7.46], [-7.5, 0.92, 9.04], [-7.51, 5.43, 9.14], [-5.36, 3.48, 9.79], [-5.36, 7.06, 11.22], [-7.5, 1.78, 11.67], [-7.5, 4.65, 12.0], [-5.36, 2.62, 13.21], [-5.36, 5.45, 13.63], [-7.5, 0.21, 14.03], [-7.5, 3.84, 15.49], [-5.36, 1.81, 15.9], [-5.36, 6.25, 16.31], [-7.5, 1.02, 17.52], [-7.5, 5.46, 17.94], [-5.36, 3.43, 18.34], [-5.36, 7.06, 19.8], [-7.5, 1.82, 20.21], [-7.5, 4.65, 20.63], [-5.36, 2.62, 21.83], [-5.36, 5.45, 22.25], [-7.5, 0.21, 22.66], [-7.5, 3.84, 24.11], [-5.36, 1.81, 24.52], [-5.36, 6.25, 24.94], [-7.5, 1.02, 26.15], [-7.5, 5.47, 26.53], [-5.36, 3.4, 27.0], [-5.31, 7.09, 28.35], [-7.49, 1.85, 28.8], [-7.5, 4.54, 29.15], [-5.28, 2.55, 30.79], [-5.38, 5.35, 30.72], [-7.49, 7.2, 30.79], [-3.22, 1.66, 45.1], [-4.65, 3.47, 43.76], [-3.22, 1.66, 42.42], [-4.65, 3.47, 41.07], [-3.22, 1.66, 39.73], [-4.65, 3.47, 38.39], [-3.22, 1.66, 37.04], [-4.65, 3.47, 35.7], [-3.22, 1.66, 34.36], [-4.65, 3.47, 33.02], [-3.22, 5.29, 45.1], [-4.65, 7.11, 43.76], [-3.22, 5.29, 42.42], [-4.65, 7.11, 41.07], [-3.22, 5.29, 39.73], [-4.65, 7.11, 38.39], [-3.22, 5.29, 37.04], [-4.65, 7.11, 35.7], [-3.22, 5.29, 34.36], [-4.65, 7.11, 33.02], [-6.08, 1.66, 45.1], [-7.51, 3.47, 43.76], [-6.08, 1.66, 42.42], [-7.51, 3.47, 41.07], [-6.08, 1.66, 39.73], [-7.51, 3.47, 38.39], [-6.08, 1.66, 37.04], [-7.51, 3.47, 35.7], [-6.08, 1.66, 34.36], [-7.51, 3.47, 33.02], [-6.08, 5.29, 45.1], [-7.51, 7.11, 43.76], [-6.08, 5.29, 42.42], [-7.51, 7.11, 41.07], [-6.08, 5.29, 39.73], [-7.51, 7.11, 38.39], [-6.08, 5.29, 37.04], [-7.51, 7.11, 35.7], [-6.08, 5.29, 34.36], [-7.51, 7.11, 33.02], [-0.36, 1.66, 45.1], [-1.79, 3.47, 43.76], [-0.36, 1.66, 42.42], [-1.79, 3.47, 41.07], [-0.36, 1.66, 39.73], [-1.79, 3.47, 38.39], [-0.36, 1.66, 37.04], [-1.79, 3.47, 35.7], [-0.36, 1.66, 34.36], [-1.79, 3.47, 33.02], [-0.36, 5.29, 45.1], [-1.79, 7.11, 43.76], [-0.36, 5.29, 42.42], [-1.79, 7.11, 41.07], [-0.36, 5.29, 39.73], [-1.79, 7.11, 38.39], [-0.36, 5.29, 37.04], [-1.79, 7.11, 35.7], [-0.36, 5.29, 34.36], [-1.79, 7.11, 33.02]], "relaxed_positions_A": [[-3.22, 3.37, 6.74], [-1.08, 1.85, 7.59], [-1.07, 6.24, 7.46], [-3.22, 0.92, 9.04], [-3.22, 5.43, 9.14], [-1.07, 3.48, 9.79], [-1.07, 7.06, 11.22], [-3.21, 1.78, 11.67], [-3.21, 4.65, 12.0], [-1.07, 2.62, 13.21], [-1.07, 5.45, 13.63], [-3.21, 0.21, 14.03], [-3.21, 3.84, 15.49], [-1.07, 1.81, 15.9], [-1.07, 6.25, 16.31], [-3.21, 1.02, 17.52], [-3.21, 5.46, 17.94], [-1.07, 3.43, 18.34], [-1.07, 7.06, 19.8], [-3.21, 1.82, 20.21], [-3.21, 4.65, 20.63], [-1.07, 2.62, 21.83], [-1.07, 5.45, 22.25], [-3.21, 0.21, 22.66], [-3.21, 3.84, 24.11], [-1.07, 1.81, 24.52], [-1.07, 6.25, 24.94], [-3.21, 1.02, 26.15], [-3.21, 5.46, 26.56], [-1.07, 3.41, 26.98], [-1.12, 7.08, 28.38], [-3.22, 1.83, 28.87], [-3.22, 4.57, 29.21], [-1.09, 2.58, 30.74], [-1.03, 5.4, 30.76], [-3.22, 7.24, 31.16], [-7.5, 3.37, 6.74], [-5.36, 1.85, 7.59], [-5.36, 6.24, 7.46], [-7.5, 0.92, 9.04], [-7.51, 5.43, 9.14], [-5.36, 3.48, 9.79], [-5.36, 7.06, 11.22], [-7.5, 1.78, 11.67], [-7.5, 4.65, 12.0], [-5.36, 2.62, 13.21], [-5.36, 5.45, 13.63], [-7.5, 0.21, 14.03], [-7.5, 3.84, 15.49], [-5.36, 1.81, 15.9], [-5.36, 6.25, 16.31], [-7.5, 1.02, 17.52], [-7.5, 5.46, 17.94], [-5.36, 3.43, 18.34], [-5.36, 7.06, 19.8], [-7.5, 1.82, 20.21], [-7.5, 4.65, 20.63], [-5.36, 2.62, 21.83], [-5.36, 5.45, 22.25], [-7.5, 0.21, 22.66], [-7.5, 3.84, 24.11], [-5.36, 1.81, 24.52], [-5.36, 6.25, 24.94], [-7.5, 1.02, 26.15], [-7.5, 5.45, 26.52], [-5.35, 3.41, 26.98], [-5.31, 7.08, 28.38], [-7.5, 1.83, 28.86], [-7.5, 4.55, 29.16], [-5.34, 2.57, 30.73], [-5.39, 5.4, 30.76], [-7.5, 7.24, 30.89], [-3.23, 1.53, 45.19], [-4.65, 3.35, 43.84], [-3.23, 1.53, 42.5], [-4.65, 3.35, 41.16], [-3.23, 1.53, 39.82], [-4.65, 3.35, 38.47], [-3.22, 1.53, 37.11], [-4.66, 3.4, 35.74], [-3.2, 1.6, 34.58], [-4.7, 3.08, 33.01], [-3.23, 5.16, 45.19], [-4.65, 6.98, 43.84], [-3.23, 5.16, 42.5], [-4.65, 6.98, 41.16], [-3.23, 5.16, 39.82], [-4.65, 6.98, 38.47], [-3.23, 5.17, 37.17], [-4.67, 6.94, 35.78], [-3.28, 5.11, 34.17], [-4.63, 7.21, 33.11], [-6.08, 1.53, 45.19], [-7.51, 3.35, 43.84], [-6.08, 1.53, 42.5], [-7.51, 3.35, 41.16], [-6.08, 1.53, 39.82], [-7.51, 3.35, 38.47], [-6.13, 1.53, 37.05], [-7.51, 3.54, 35.73], [-6.26, 1.54, 34.47], [-7.5, 3.59, 33.01], [-6.08, 5.16, 45.19], [-7.51, 6.98, 43.84], [-6.08, 5.16, 42.5], [-7.51, 6.98, 41.16], [-6.08, 5.16, 39.82], [-7.51, 6.98, 38.47], [-6.05, 5.16, 37.23], [-7.51, 6.76, 35.76], [-5.88, 5.16, 34.24], [-7.5, 6.87, 33.12], [-0.37, 1.53, 45.19], [-1.8, 3.35, 43.84], [-0.37, 1.53, 42.5], [-1.8, 3.35, 41.16], [-0.37, 1.53, 39.82], [-1.8, 3.35, 38.47], [-0.33, 1.53, 37.03], [-1.8, 3.44, 35.73], [-0.2, 1.54, 34.46], [-1.73, 3.12, 33.01], [-0.37, 5.16, 45.19], [-1.8, 6.98, 43.84], [-0.37, 5.16, 42.5], [-1.8, 6.98, 41.16], [-0.37, 5.16, 39.82], [-1.8, 6.98, 38.47], [-0.39, 5.16, 37.24], [-1.78, 6.91, 35.77], [-0.52, 5.16, 34.23], [-1.82, 7.16, 33.12]], "largest_force_eV_per_A": 0.065}, "run_times": ["structure search with the learned potential PET-MAD and D3 (132 atoms): 217 s on 16 vCPUs (AMD EPYC).", "r²SCAN+rVV10 potentials and edges of a bulk crystal in our DFT code (12 atoms): 7 s on 16 vCPUs (AMD EPYC).", "HSE06 band edges of a bulk crystal in our DFT code (12 atoms): 9 s on 16 vCPUs (AMD EPYC).", "r²SCAN+rVV10 relaxation of a slab in our DFT code, 5 runs (60 to 132 atoms): 55 to 3,018 s each on 16 vCPUs (Intel Xeon).", "r²SCAN+rVV10 single point of a slab in our DFT code, 2 runs (132 atoms): 663 to 774 s each on 60 vCPUs (Intel Xeon).", "r²SCAN+rVV10 single point of a slab in our DFT code, 3 runs (60 to 72 atoms): 93 to 216 s each on 16 vCPUs (AMD EPYC, Intel Xeon)."]}